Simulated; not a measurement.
{"material": "P6₃/m Si₃N₄(10-10) on Fm-3m MgO(100)", "family": "junctions of semiconductors and insulators", "design": {"substrate": "MgO", "film": "Si3N4", "fit": 1}, "method": "One abrupt interface between two stoichiometric slabs in vacuum, at 0 K, with the film strained to the substrate. Indices are on the axes of each space group's standard setting. Each crystal was relaxed beforehand in r²SCAN+rVV10 in VASP. The learned potential PET-MAD ranked its faces and endings, and with D3 chose the arrangement, and but for magnetic metals and some other magnets set the film's thinning and inner displacements and each slab's far face, which DFT holds as they are. r²SCAN+rVV10 in our DFT code (PAW, 480 eV, dipole correction) relaxed up to 6 Å on each side of the interface, and the same atoms of each slab alone, for up to three pairs of endings. The values are those of the pair with the highest work of separation less the cost of its two cuts, which is the potential's less what the bare slabs gain in DFT. Band edges are those of the unstrained bulk crystals in HSE06, plus any spin–orbit shift from r²SCAN in VASP, lined up by the atoms' potentials in each slab's middle, and followed to the interface along any field there.", "check_against_measurements": {"summary": "The valence offsets were compared with published measurements on 103 pairs, whatever face was measured, and the conduction offsets on 40, many of them derived from measured gaps. They were 0.91 and 0.93 eV off (root mean square). Half of the valence offsets were within 0.38 eV, but 19 missed by over 1 eV, and the worst by 3.9 eV. Sorted afterwards, those with a face that is said to be made neutral by a partly filled plane, or with a warning of a field, did no better than predicting no change, and those with a gap of over 6 eV were about 1.2 eV off. The work and the dipole are unchecked. About a fifth of the library was added after this comparison: most of its magnets, ordered alloys and semimetals, every crystal of over 24 atoms, and those with Pr, Nd or a noble gas.", "properties": {"valence offset": {"bar": "missed, with a mean error in a change of 0.92 eV, against a bar of 0.35 and 1.76 for predicting no change", "least_change_taken_as_resolved": "0.95 eV"}, "conduction offset": {"bar": "missed, with a mean error in a change of 0.70 eV, against a bar of 0.35 and 1.42 for predicting no change", "least_change_taken_as_resolved": "0.95 eV"}}}, "known_limit": "Our DFT code often warns that a k-mesh, which is shifted off Γ, lacks the crystal's symmetry. For 107 bulk crystals with that warning, the HSE06 gaps were within 0.1 eV of VASP's. Its effect on the slabs is untested.", "warnings": ["Nothing tests how far the two crystals would react in time, or whether this interface could be grown. Other faces, endings or oxygen contents can give very different values."], "substrate": {"formula": "MgO", "space_group": "Fm-3m", "lattice_lengths_A": [4.185, 4.185, 4.185], "face": "(100)", "cells_in_the_ending": 1, "outer_planes_before_relaxing": "MgO, MgO at 2.1 Å", "on_the_relaxed_bare_face": "each element's outermost atom lies at a depth of 0.0 Å for O and 0.0 Å for Mg", "hse06_gap_eV": 6.69, "r2scan_rvv10_gap_without_spin_orbit_coupling_eV": 5.78, "spin_orbit_coupling_included": false, "bare_ionisation_energy_eV": 6.3, "bare_electron_affinity_eV": -0.39}, "film": {"formula": "Si3N4", "space_group": "P6_3/m", "lattice_lengths_A": [7.597, 7.597, 2.903], "face": "(10-10)", "cells_in_the_ending": 1, "outer_planes_before_relaxing": "Si, N₃ at 0.6 Å, Si at 1.1 Å, Si at 1.5 Å", "on_the_relaxed_bare_face": "each element's outermost atom lies at a depth of 0.0 Å for N and 0.5 Å for Si", "note": "The lattice lengths are the unstrained crystal's, and the bare levels the strained film's.", "hse06_gap_eV": 5.79, "r2scan_rvv10_gap_without_spin_orbit_coupling_eV": 4.97, "spin_orbit_coupling_included": false, "bare_ionisation_energy_eV": 8.41, "bare_electron_affinity_eV": 2.62}, "fit": "2 cells of Si₃N₄(10-10) on 5 of MgO(100), with [0001] along [011], in 43.8 Å² and 174 atoms; the film is strained by +1.9% and −2.6% in the plane and +0.7% along its normal", "values": {"valence_offset_eV": 1.8, "conduction_offset_eV": 0.9, "work_of_separation_J_per_m2": 2.1, "shortest_distance_across_A": 1.69, "interface_dipole_eV": 3.91, "alignment": "staggered (type II), with the lower conduction edge in MgO and the higher valence edge in Si₃N₄"}, "standard_errors": {}, "definitions": {"valence_offset_eV": "The film's valence edge less the substrate's.", "conduction_offset_eV": "The film's conduction edge less the substrate's.", "work_of_separation_J_per_m2": "The energy to part the interface into two relaxed slabs, with the film still strained.", "shortest_distance_across_A": "The shortest distance between an atom of the substrate and one of the film.", "interface_dipole_eV": "How far joining raises the film's levels against the substrate's, from where a common vacuum level puts them."}, "search": ["the learned potential PET-MAD, with D3's dispersion, relaxed 32 placings, and has a work of separation of 2.17 J/m² for this one", "MgO ends, before relaxing and in one cell of its face, in MgO, MgO at 2.1 Å", "Si₃N₄ ends, before relaxing and in one cell of its face, in Si, N₃ at 0.6 Å, Si at 1.1 Å, Si at 1.5 Å"], "other_endings": [], "bonding": "shortest distance across 1.69 Å (Si–O, the film's atom first); contacts within 1.17 times their covalent radii and 0.7 Å of both atoms' shortest: Si–O 4.6 per nm² at 1.69–1.74 Å, N–Mg 9.1 per nm² at 2.07–2.31 Å", "structure": {"cell_A": [[2.959, 0.0, 0.0], [0.0, 14.795, 0.0], [0.0, 0.0, 50.4]], "symbols": "Mg O Mg O Mg O Mg O Mg O Mg O Mg O Mg O Mg O Mg O Mg O Mg O Mg O Mg O Mg O Mg O Mg O Mg O Mg O Mg O Mg O Mg O Mg O Mg O Mg O Mg O Mg O Mg O Mg O Mg O Mg O Mg O Mg O Mg O Mg O Mg O Mg O Mg O Mg O Mg O Mg O Mg O Mg O Mg O Mg O Si N N N Si Si N N Si Si N N N Si Si N N N Si Si N N Si Si N N N Si Si N N N Si Si N N Si Si N N N Si Si N N N Si Si N N Si Si N N N Si Si N N N Si Si N N Si Si N N N Si Si N N N Si Si N N Si Si N N N Si", "substrate_atoms": 90, "positions_from_the_learned_potential_A": [[2.96, 14.8, 6.7], [1.48, 1.48, 6.69], [1.48, 1.48, 8.79], [2.96, 14.79, 8.81], [2.96, 2.96, 10.88], [1.48, 1.48, 10.9], [1.48, 1.48, 12.98], [0.0, 2.96, 12.98], [0.0, 0.0, 15.08], [1.48, 1.48, 15.08], [1.48, 1.48, 17.17], [2.96, 0.0, 17.17], [0.0, 0.02, 19.29], [1.48, 1.47, 19.3], [1.48, 1.55, 21.48], [0.0, 14.73, 21.48], [0.0, 0.04, 23.58], [1.48, 1.43, 23.48], [2.96, 2.96, 6.7], [1.48, 4.44, 6.69], [1.48, 4.44, 8.79], [2.96, 2.96, 8.81], [2.96, 5.92, 10.88], [1.48, 4.44, 10.9], [1.48, 4.44, 12.98], [2.96, 5.92, 12.98], [0.0, 2.96, 15.08], [1.48, 4.44, 15.08], [1.48, 4.44, 17.17], [2.96, 2.96, 17.17], [0.0, 2.96, 19.29], [1.48, 4.43, 19.26], [1.48, 4.42, 21.38], [0.0, 2.99, 21.39], [0.0, 2.61, 24.24], [1.48, 4.77, 23.88], [2.96, 5.92, 6.7], [1.48, 7.4, 6.69], [1.48, 7.4, 8.79], [2.96, 5.92, 8.81], [2.96, 8.88, 10.88], [1.48, 7.4, 10.9], [1.48, 7.4, 12.98], [0.0, 8.88, 12.98], [2.96, 5.92, 15.08], [1.48, 7.4, 15.08], [1.48, 7.4, 17.17], [2.96, 5.92, 17.17], [0.0, 5.91, 19.27], [1.48, 7.38, 19.23], [1.48, 7.48, 21.33], [0.0, 5.88, 21.36], [0.0, 6.17, 23.35], [1.48, 7.49, 23.33], [2.96, 8.88, 6.7], [1.48, 10.36, 6.69], [1.48, 10.36, 8.79], [2.96, 8.88, 8.81], [2.96, 11.84, 10.88], [1.48, 10.36, 10.9], [1.48, 10.36, 12.98], [0.0, 11.84, 12.98], [0.0, 8.88, 15.08], [1.48, 10.36, 15.08], [1.48, 10.36, 17.17], [2.96, 8.88, 17.17], [0.0, 8.87, 19.22], [1.48, 10.38, 19.23], [1.48, 10.27, 21.33], [0.0, 8.88, 21.21], [0.0, 8.89, 23.8], [1.48, 10.31, 23.33], [2.96, 11.84, 6.7], [1.48, 13.32, 6.69], [1.48, 13.32, 8.79], [2.96, 11.84, 8.81], [2.96, 14.8, 10.88], [1.48, 13.32, 10.9], [1.48, 13.32, 12.98], [0.0, 14.8, 12.98], [0.0, 11.84, 15.08], [1.48, 13.32, 15.08], [1.48, 13.32, 17.17], [2.96, 11.84, 17.17], [0.0, 11.82, 19.26], [1.48, 13.33, 19.27], [1.48, 13.3, 21.32], [0.0, 11.88, 21.37], [0.0, 11.57, 23.39], [1.48, 13.16, 23.84], [0.01, 6.17, 43.15], [1.48, 9.59, 43.63], [1.49, 6.76, 43.71], [0.0, 11.92, 42.89], [1.48, 10.96, 42.74], [1.49, 8.25, 42.76], [0.01, 7.66, 41.79], [1.48, 10.5, 41.05], [0.01, 10.42, 40.18], [0.01, 7.46, 40.0], [1.49, 6.63, 39.58], [0.01, 11.75, 39.1], [0.01, 9.0, 39.23], [1.49, 12.53, 38.68], [0.01, 9.27, 37.51], [1.48, 5.35, 36.97], [1.49, 10.03, 37.01], [0.0, 7.72, 36.76], [1.48, 6.93, 36.3], [1.49, 11.38, 35.93], [0.01, 11.33, 35.0], [1.49, 6.77, 34.57], [0.01, 6.72, 33.64], [0.01, 11.17, 33.27], [1.49, 10.38, 32.81], [0.01, 8.07, 32.56], [0.01, 12.75, 32.6], [1.49, 8.83, 32.06], [0.01, 5.57, 30.89], [1.49, 9.07, 30.31], [1.49, 6.34, 30.4], [0.01, 11.45, 30.05], [1.49, 10.64, 29.57], [1.48, 7.67, 29.29], [0.01, 7.58, 28.35], [1.49, 10.52, 27.8], [0.01, 10.3, 26.84], [0.01, 7.45, 26.61], [1.49, 6.53, 26.17], [0.0, 11.73, 25.66], [0.0, 8.94, 25.87], [1.48, 12.62, 25.49], [0.01, 13.56, 43.15], [1.48, 2.2, 43.63], [1.49, 14.16, 43.71], [0.0, 4.53, 42.89], [1.48, 3.56, 42.74], [1.49, 0.85, 42.76], [0.01, 0.26, 41.79], [1.48, 3.1, 41.05], [0.01, 3.02, 40.18], [0.01, 0.06, 40.0], [1.49, 14.02, 39.58], [0.01, 4.35, 39.1], [0.01, 1.6, 39.23], [1.49, 5.13, 38.68], [0.01, 1.87, 37.51], [1.48, 12.75, 36.97], [1.49, 2.64, 37.01], [0.0, 0.32, 36.76], [1.48, 14.32, 36.3], [1.49, 3.98, 35.93], [0.01, 3.93, 35.0], [1.49, 14.17, 34.57], [0.01, 14.12, 33.64], [0.01, 3.78, 33.27], [1.49, 2.99, 32.81], [0.01, 0.67, 32.56], [0.01, 5.35, 32.6], [1.49, 1.43, 32.06], [0.01, 12.96, 30.89], [1.49, 1.67, 30.38], [1.49, 13.74, 30.43], [0.01, 4.02, 30.15], [1.49, 3.24, 29.71], [1.49, 0.29, 29.39], [0.01, 0.24, 28.48], [1.49, 3.04, 28.0], [0.01, 2.84, 27.1], [0.01, 0.1, 26.78], [1.49, 14.03, 26.38], [0.0, 4.16, 25.94], [0.01, 1.57, 26.02], [1.48, 4.96, 25.56]], "relaxed_positions_A": [[2.96, 14.8, 6.7], [1.48, 1.48, 6.69], [1.48, 1.48, 8.79], [2.96, 14.79, 8.81], [2.96, 2.96, 10.88], [1.48, 1.48, 10.9], [1.48, 1.48, 12.98], [0.0, 2.96, 12.98], [0.0, 0.0, 15.08], [1.48, 1.48, 15.08], [1.48, 1.48, 17.17], [2.96, 0.0, 17.17], [0.0, 0.02, 19.29], [1.48, 1.46, 19.32], [1.48, 1.55, 21.48], [0.0, 14.73, 21.51], [0.0, 0.04, 23.58], [1.48, 1.43, 23.51], [2.96, 2.96, 6.7], [1.48, 4.44, 6.69], [1.48, 4.44, 8.79], [2.96, 2.96, 8.81], [2.96, 5.92, 10.88], [1.48, 4.44, 10.9], [1.48, 4.44, 12.98], [2.96, 5.92, 12.98], [0.0, 2.96, 15.08], [1.48, 4.44, 15.08], [1.48, 4.44, 17.17], [2.96, 2.96, 17.17], [0.0, 2.96, 19.29], [1.48, 4.43, 19.26], [1.48, 4.41, 21.36], [0.0, 2.99, 21.39], [0.0, 2.59, 24.28], [1.48, 4.79, 23.93], [2.96, 5.92, 6.7], [1.48, 7.4, 6.69], [1.48, 7.4, 8.79], [2.96, 5.92, 8.81], [2.96, 8.88, 10.88], [1.48, 7.4, 10.9], [1.48, 7.4, 12.98], [0.0, 8.88, 12.98], [2.96, 5.92, 15.08], [1.48, 7.4, 15.08], [1.48, 7.4, 17.17], [2.96, 5.92, 17.17], [0.0, 5.92, 19.27], [1.48, 7.38, 19.24], [1.48, 7.49, 21.34], [0.0, 5.88, 21.38], [0.0, 6.17, 23.36], [1.48, 7.49, 23.35], [2.96, 8.88, 6.7], [1.48, 10.36, 6.69], [1.48, 10.36, 8.79], [2.96, 8.88, 8.81], [2.96, 11.84, 10.88], [1.48, 10.36, 10.9], [1.48, 10.36, 12.98], [0.0, 11.84, 12.98], [0.0, 8.88, 15.08], [1.48, 10.36, 15.08], [1.48, 10.36, 17.17], [2.96, 8.88, 17.17], [0.0, 8.87, 19.23], [1.48, 10.39, 19.24], [1.48, 10.27, 21.35], [0.0, 8.88, 21.22], [0.0, 8.9, 23.83], [1.48, 10.32, 23.36], [2.96, 11.84, 6.7], [1.48, 13.32, 6.69], [1.48, 13.32, 8.79], [2.96, 11.84, 8.81], [2.96, 14.8, 10.88], [1.48, 13.32, 10.9], [1.48, 13.32, 12.98], [0.0, 14.8, 12.98], [0.0, 11.84, 15.08], [1.48, 13.32, 15.08], [1.48, 13.32, 17.17], [2.96, 11.84, 17.17], [0.0, 11.82, 19.26], [1.48, 13.33, 19.28], [1.48, 13.3, 21.31], [0.0, 11.88, 21.39], [0.0, 11.58, 23.42], [1.48, 13.17, 23.89], [0.0, 6.17, 43.22], [1.48, 9.6, 43.69], [1.48, 6.76, 43.78], [0.0, 11.92, 42.95], [1.48, 10.96, 42.8], [1.48, 8.25, 42.82], [0.0, 7.66, 41.85], [1.48, 10.5, 41.11], [0.0, 10.42, 40.24], [0.0, 7.46, 40.06], [1.48, 6.63, 39.65], [0.0, 11.75, 39.17], [0.0, 9.0, 39.29], [1.48, 12.53, 38.74], [0.0, 9.27, 37.57], [1.48, 5.35, 37.03], [1.48, 10.04, 37.07], [0.0, 7.72, 36.82], [1.48, 6.93, 36.36], [1.48, 11.38, 35.99], [0.0, 11.33, 35.06], [1.48, 6.77, 34.63], [0.0, 6.72, 33.7], [0.0, 11.18, 33.33], [1.48, 10.39, 32.87], [0.0, 8.07, 32.62], [0.0, 12.75, 32.66], [1.48, 8.83, 32.12], [0.0, 5.57, 30.95], [1.48, 9.07, 30.37], [1.48, 6.34, 30.46], [0.0, 11.45, 30.1], [1.48, 10.64, 29.63], [1.48, 7.67, 29.35], [0.0, 7.58, 28.41], [1.48, 10.51, 27.86], [0.0, 10.29, 26.89], [0.0, 7.45, 26.67], [1.48, 6.53, 26.24], [0.0, 11.72, 25.71], [0.0, 8.94, 25.93], [1.48, 12.62, 25.54], [0.0, 13.57, 43.22], [1.48, 2.2, 43.69], [1.48, 14.16, 43.78], [0.0, 4.53, 42.95], [1.48, 3.57, 42.8], [1.48, 0.85, 42.82], [0.0, 0.26, 41.85], [1.48, 3.1, 41.11], [0.0, 3.03, 40.24], [0.0, 0.06, 40.06], [1.48, 14.02, 39.65], [0.0, 4.35, 39.17], [0.0, 1.6, 39.29], [1.48, 5.14, 38.74], [0.0, 1.87, 37.57], [1.48, 12.75, 37.03], [1.48, 2.64, 37.07], [0.0, 0.32, 36.82], [1.48, 14.33, 36.36], [1.48, 3.98, 35.99], [0.0, 3.93, 35.06], [1.48, 14.17, 34.63], [0.0, 14.12, 33.7], [0.0, 3.78, 33.33], [1.48, 2.99, 32.87], [0.0, 0.67, 32.62], [0.0, 5.36, 32.66], [1.48, 1.44, 32.12], [0.0, 12.97, 30.95], [1.48, 1.67, 30.44], [1.48, 13.75, 30.5], [0.0, 4.03, 30.2], [1.48, 3.24, 29.76], [1.48, 0.29, 29.44], [0.0, 0.24, 28.54], [1.48, 3.02, 28.05], [0.0, 2.83, 27.14], [0.0, 0.09, 26.84], [1.48, 14.02, 26.45], [0.0, 4.16, 25.98], [0.0, 1.55, 26.07], [1.48, 4.96, 25.6]], "largest_force_eV_per_A": 0.077}, "run_times": ["structure search with the learned potential PET-MAD and D3 (174 atoms): 445 s on 16 vCPUs (AMD EPYC).", "r²SCAN+rVV10 potentials and edges of a bulk crystal in our DFT code, 2 runs (2 to 14 atoms): 6 to 7 s each on 16 vCPUs (AMD EPYC, Intel Xeon).", "HSE06 band edges of a bulk crystal in our DFT code, 2 runs (2 to 14 atoms): 4 to 12 s each on 16 vCPUs (AMD EPYC).", "r²SCAN+rVV10 relaxation of a slab in our DFT code, 3 runs (84 to 174 atoms): 67 to 428 s each on 16 vCPUs (AMD EPYC).", "r²SCAN+rVV10 single point of a slab in our DFT code, 3 runs (84 to 174 atoms): 22 to 148 s each on 16 vCPUs (AMD EPYC, Intel Xeon)."]}